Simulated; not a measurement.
{"formula": "Y5AlSi5", "space_group": "Cmcm", "property": "orbital make-up of the electronic states", "method": {"name": "r²SCAN, with Löwdin's projections of the states", "program": "our DFT code", "known_error": "In our tests on 61 crystals, our DFT code and VASP agreed within 0.05 eV on a centre and 1 point on a share nine times in ten, but another choice of orbitals often changes a share by 10 to 60% of itself, and typically moves a centre by 0.1 eV, or by 0.3 for an early metal's d and 0.7 for a metal's p."}, "notes": ["Our DFT code projects the states on free atoms' orbitals, made orthogonal by Löwdin's method, and our own script averages over energy, so counts and shares are approximate.", "A shell's centre is the mean energy of the middle 80% of its filled states, over all its element's atoms, and its marks are the means around their 10% and 90% points. Its count includes its share of the bonds, so a formally empty shell has one too.", "Energies are from the Fermi level, and states are counted down to −17 eV. A shell may have gaps between its marks, so its centre is a mean and needn't be a level. Weight in a distant band can pull a mark far out, and the centre too.", "Densities of states are of both spins, and are converged to about 5%, except beside narrow peaks and in dips. Those at the Fermi level are averaged over about 0.1 eV, so beside a steep edge they take in its tail.", "The rest of the states lies in shells that aren't named, such as most elements' outer s, or in no orbital, as between the atoms. Most metals' empty p shells aren't projected on, so their neighbours' counts and shares take in part of that weight.", "The d shell of Y is wide enough to take in part of the neighbours' states, so its weight in the filled states and at the Fermi level can be too high."], "structure": {"cell": {"a": 4.181, "b": 10.517, "c": 21.137}, "sites": [["Y", "4c", 0, 0.2915, 0.25], ["Y", "8f", 0, 0.0075, 0.157], ["Y", "8f", 0, 0.2951, 0.0645], ["Al", "4a", 0, 0, 0], ["Si", "4c", 0, 0.5742, 0.25], ["Si", "8f", 0, 0.2761, 0.6584], ["Si", "8f", 0, 0.4131, 0.5653]], "relaxed_in": "r²SCAN", "starting_structure": "a guess, made by putting other elements into another crystal's structure, and relaxing or resizing it with learned potentials"}, "values": {"filled_shells": {"Y 4d": {"electrons_per_atom": 2.2, "centre_eV": -2.1, "lower_mark_eV": -6.8, "upper_mark_eV": -0.3}, "Al 3p": {"electrons_per_atom": 2.2, "centre_eV": -3.39, "lower_mark_eV": -8.5, "upper_mark_eV": -1.0}, "Si 3p": {"electrons_per_atom": 3.0, "centre_eV": -3.02, "lower_mark_eV": -6.5, "upper_mark_eV": -1.2}}, "states_at_the_fermi_level_per_eV_per_atom": 0.48, "mean_states_per_eV_per_atom_in_ranges_from_the_fermi_level": {"−1.5 to 0 eV": 0.46, "−0.3 to 0 eV": 0.51, "0 to 0.3 eV": 0.45, "0 to 1.5 eV": 0.41}, "shares_at_the_fermi_level_percent": {"Y 4d": 70, "Si 3p": 19, "Al 3p": 2, "the rest": 9}, "states_at_the_fermi_level_per_eV_per_atom_of_its_element": {"Y 4d": 0.73, "Al 3p": 0.12, "Si 3p": 0.2}}, "ground_state": {"method": "r²SCAN", "program": "our DFT code", "energy_above_hull_meV_per_atom": 5, "magnetic_order": "none"}, "notes_on_the_results": {"notes": ["Within 1.5 eV of the Fermi level the density of states, per eV and atom and averaged over about 0.1 eV, is highest (0.65) at −0.50 eV. It stays above half of that from −0.78 to +0.78 eV. Within 1.5 eV of the Fermi level it is lowest (0.26) at +0.95 eV."]}, "run_times": {"this_property": ["Our DFT code, r²SCAN single point with density of states (22 atoms, 243 k-points, 1,156-point k-mesh for the density of states): 85 s on 16 vCPUs (AMD EPYC)."]}}